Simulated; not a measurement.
{"formula": "EuNi2PH", "space_group": "Cmcm", "property": "magnetic ground state among collinear orders", "method": {"name": "r²SCAN", "program": "dft", "known_error": "On compounds whose moments are Eu's in our tests, it told rightly whether a magnet has a net moment or is an antiferromagnet in 40 of 65, gave a net moment to 25 of the 51 antiferromagnets, and gave moments to all 6 that have no magnetic order. Its competing phases and elements may have used any of our builds. Put on one zero, their energies agreed within 0.13 meV per atom in nine of ten, but about one magnetic run in fifty ended in another state."}, "notes": ["The moments are spins alone, and a site's is that within a sphere whose radius is about 0.4 of its atom's shortest bond.", "r²SCAN puts Eu's filled 4f levels too high, which narrows the gap of a compound of divalent Eu or closes it, and its volume can be 5% too small.", "r²SCAN can choose the wrong magnetic order in a metal."], "caution": "Some of these results are doubtful; see the notes after them.", "values": {"magnetic_order": "antiferromagnetic", "kind_of_order_is_decided_in_this_method": false, "net_moment_μB_per_formula_unit": 0.0, "site_moments_μB": {"Eu": [6.57, -6.57]}, "list_of_orders": [{"order": "the ground state's order (spins opposed in none of the Eu–Eu pairs at 3.45 Å, none at 3.71 Å and all at 5.54 Å)", "energy_meV_per_magnetic_atom": -1.8}, {"order": "parallel spins", "energy_meV_per_magnetic_atom": 0}, {"order": "spins opposed in half of the Eu–Eu pairs at 3.45 Å, none at 3.71 Å and all at 5.54 Å", "energy_meV_per_magnetic_atom": 2.1}, {"order": "spins opposed in half of the Eu–Eu pairs at 3.45 Å, none at 3.71 Å and none at 5.54 Å", "energy_meV_per_magnetic_atom": 4.3}, {"order": "spins opposed in all of the Eu–Eu pairs at 3.45 Å, none at 3.71 Å and none at 5.54 Å", "energy_meV_per_magnetic_atom": 10.8}]}, "structure": {"cell": {"a": 3.707, "b": 10.445, "c": 6.568}, "sites": [["Eu", "4c", 0, 0.4501, 0.25], ["Ni", "8f", 0, 0.1758, 0.0599], ["P", "4c", 0, 0.7278, 0.25], ["H", "4a", 0, 0, 0]], "relaxed_in": "r²SCAN", "starting_structure": "a guess, made by putting other elements into another crystal's structure, and relaxing or resizing it with learned potentials"}, "ground_state": {"method": "r²SCAN", "program": "dft", "energy_above_hull_meV_per_atom": 0}, "notes_on_the_results": {"notes": ["By their coarse meshes of k-points, the list's energies can be several meV off.", "The magnetic order is undecided, since the lowest states are too close to rank with confidence. One of them has a net moment of 6.8 μB per formula unit, and the values are for another. Spins are parallel out to 5.06 Å, and opposed in all of the Eu–Eu pairs at 5.54 Å and in all at 5.63 Å. The spins form alternating (100) layers, 1.9 Å apart.", "This is the lowest state found from ten collinear starts. The list's distances and energies, per Eu, are from rougher runs with fewer k-points, on the structure relaxed from parallel spins. With the full k-points, and relaxed only where that promised a gain, this state lies 1.5 meV per Eu below parallel spins. Relaxing this order promised next to no gain, so its structure is the one to which the parallel start relaxed. The list leaves out further states, from +7.9 up."]}}